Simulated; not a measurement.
{"material": "Pm-3m NdZn(110) on I4₁/amd TiO₂(101)", "family": "metals on semiconductors and insulators", "design": {"substrate": "TiO2 I4_1/amd", "film": "NdZn", "fit": 1}, "method": "One abrupt interface between two stoichiometric slabs in vacuum, at 0 K, with the film strained to the substrate. Indices are on the axes of each space group's standard setting. Each crystal was relaxed beforehand in r²SCAN+rVV10 in VASP. The learned potential PET-MAD ranked its faces and endings, and with D3 chose the arrangement, and but for magnetic metals and some other magnets set the film's thinning and inner displacements and each slab's far face, which DFT holds as they are. r²SCAN+rVV10 in our DFT code (PAW, 480 eV, dipole correction) relaxed up to 6 Å on each side of the interface, and the same atoms of each slab alone, for up to three pairs of endings. The values are those of the pair with the highest work of separation less the cost of its two cuts, which is the potential's less what the bare slabs gain in DFT. Band edges are those of the unstrained bulk crystals in HSE06, plus any spin–orbit shift from r²SCAN in VASP, lined up by the atoms' potentials in each slab's middle, and followed to the interface along any field there.", "check_against_measurements": {"summary": "The barriers were compared with published measurements on 249 pairs, whatever face was measured and with a pair's two barriers related by its measured gap, and were 0.45 eV off for electrons and 0.53 for holes (root mean square), with the largest misses on wide gaps. Their differences between two substrates under one metal beat predicting none, though for electrons only narrowly without the gaps of over 5 eV, but those between two metals on one substrate didn't: they were 0.44 eV off against 0.38, though 70% of those measured at 0.2 eV or more had the right sign. The works were compared with those of 62 pairs, mostly from liquid drops on ceramics or glass and then raised by 28% (the median by which the solid metals' calculated surface energies exceed their liquids' measured surface tensions), and were 0.76 J/m² too high on average, most of all on nitrides, SiC and diamond, and their differences were worse than predicting none (1.04 against 0.54 J/m²). The dipole is unchecked. Where two metals' barriers were calculated to differ by 0.65 eV or more, the measured difference was typically a third of that, so a ranking of metals is the calculation's, and may not hold in real contacts. The 25 electron barriers that were calculated at 0.6 eV or less, with 1.5 eV or more for holes, were 0.5 eV too low on average. About a fifth of the library was added after this comparison: most of its magnets, ordered alloys and semimetals, every crystal of over 24 atoms, and those with Pr, Nd or a noble gas. Eleven electron barriers with those metals, seven of them Cr's, were then 0.77 eV off, or 0.43 without Cr on BN, which was 2.2 eV too low. Three more were stopped unfinished.", "properties": {"electron barrier": {"bar": "missed, with an error in a change of substrate of 0.63 eV, against a bar of 0.40 and 1.31 for predicting no change", "least_change_taken_as_resolved": "0.65 eV"}, "hole barrier": {"bar": "missed, with an error in a change of substrate of 0.80 eV, against a bar of 0.40 and 1.71 for predicting no change", "least_change_taken_as_resolved": "0.8 eV"}}, "failed": {"a barrier's change between two metals on one substrate": "an error of 0.44 eV, against a bar of 0.40 and 0.38 for predicting no change", "work of separation": "an error in a change of 1.04 J/m², against a bar of 0.45 and 0.54 for predicting no change"}}, "known_limit": "Against measurements of liquid metals on crystals with a gap, this method's works of separation did worse than predicting no change. They are those of ideal, clean faces, and can be many times the measured ones, above all on diamond, SiC and nitrides. Our DFT code often warns that a k-mesh, which is shifted off Γ, lacks the crystal's symmetry. For 107 bulk crystals with that warning, the HSE06 gaps were within 0.1 eV of VASP's. Its effect on the slabs is untested.", "warnings": ["The 4f electrons of Nd are held in the core, as for a trivalent atom, by pslibrary's PAW files with an added f projector that was set by agreement with VASP.", "Nothing tests how far the two crystals would react in time, or whether this interface could be grown. Other faces, endings or oxygen contents can give very different values."], "caution": "Some of these results are doubtful; see the notes after them.", "substrate": {"formula": "TiO2", "space_group": "I4_1/amd", "lattice_lengths_A": [3.785, 3.785, 9.516], "face": "(101)", "cells_in_the_ending": 1, "outer_planes_before_relaxing": "O, TiO at 0.8 Å, TiO at 1.5 Å, O at 2.3 Å", "on_the_relaxed_bare_face": "each element's outermost atom lies at a depth of 0.0 Å for O and 0.8 Å for Ti", "hse06_gap_eV": 3.59, "r2scan_rvv10_gap_without_spin_orbit_coupling_eV": 2.48, "spin_orbit_coupling_included": false, "bare_ionisation_energy_eV": 8.53, "bare_electron_affinity_eV": 4.94}, "film": {"formula": "NdZn", "space_group": "Pm-3m", "lattice_lengths_A": [3.652, 3.652, 3.652], "face": "(110)", "cells_in_the_ending": 1, "outer_planes_before_relaxing": "NdZn, NdZn at 2.6 Å", "on_the_relaxed_bare_face": "each element's outermost atom lies at a depth of 0.0 Å for Nd and 0.0 Å for Zn", "note": "The lattice lengths are the unstrained crystal's, and the bare levels the strained film's.", "bare_work_function_eV": 3.45}, "fit": "2 cells of NdZn(110) on 2 of TiO₂(101), with [001] along [010], in 38.8 Å² and 92 atoms; the film is strained by +3.6% and −0.9% in the plane and −1.9% along its normal", "values": {"electron_barrier_eV": 0.07, "hole_barrier_eV": 3.52, "work_of_separation_J_per_m2": 2.06, "shortest_distance_across_A": 2.23, "interface_dipole_eV": -1.57}, "standard_errors": {"electron_barrier_eV": 0.2, "hole_barrier_eV": 0.2, "interface_dipole_eV": 0.2}, "definitions": {"electron_barrier_eV": "The substrate's conduction edge less the Fermi level.", "hole_barrier_eV": "The Fermi level less the substrate's valence edge.", "work_of_separation_J_per_m2": "The energy to part the interface into two relaxed slabs, with the film still strained.", "shortest_distance_across_A": "The shortest distance between an atom of the substrate and one of the film.", "interface_dipole_eV": "How far joining raises the film's levels against the substrate's, from where a common vacuum level puts them.", "standard_errors": "Rough allowances for tied endings, a field in a slab, charge in r²SCAN's bands or a semimetal's gap on the k-mesh. They aren't statistical, and leave out the method's own error."}, "search": ["the learned potential PET-MAD, with D3's dispersion, relaxed 32 placings, and has a work of separation of 2.12 J/m² for this one", "TiO₂ ends, before relaxing and in one cell of its face, in O, TiO at 0.8 Å, TiO at 1.5 Å, O at 2.3 Å", "NdZn ends, before relaxing and in one cell of its face, in NdZn, NdZn at 2.6 Å", "the potential has no spin, and was given La in place of Nd"], "other_endings": [], "bonding": "shortest distance across 2.23 Å (Nd–O, the film's atom first); contacts within 1.17 times their covalent radii and 0.7 Å of both atoms' shortest: Nd–O 20.6 per nm² at 2.23–2.83 Å", "structure": {"cell_A": [[3.785, 0.0, 0.0], [0.0, 10.242, 0.0], [0.0, 0.0, 46.08]], "symbols": "O Ti O O Ti O O Ti O O Ti O O Ti O O Ti O O Ti O O Ti O O Ti O O Ti O O Ti O O Ti O O Ti O O Ti O O Ti O O Ti O O Ti O O Ti O O Ti O O Ti O O Ti O O Ti O O Ti O O Ti O Nd Zn Nd Zn Nd Zn Nd Zn Nd Zn Nd Zn Nd Zn Nd Zn Nd Zn Nd Zn", "substrate_atoms": 72, "positions_from_the_learned_potential_A": [[3.78, 0.95, 6.76], [3.78, 2.56, 7.61], [1.89, 3.06, 7.39], [3.78, 4.52, 8.16], [1.88, 4.89, 8.18], [3.78, 1.63, 9.12], [1.89, 4.5, 10.22], [0.0, 1.14, 11.02], [1.89, 1.54, 11.14], [3.79, 3.02, 11.7], [1.89, 3.39, 11.84], [3.79, 0.11, 12.58], [1.89, 3.05, 13.75], [1.89, 4.9, 14.48], [1.89, 0.14, 14.63], [3.79, 1.62, 15.22], [1.89, 1.99, 15.36], [1.89, 3.83, 16.09], [1.89, 1.65, 17.27], [1.89, 3.5, 18.0], [3.79, 3.86, 18.15], [3.79, 0.22, 18.73], [1.89, 0.59, 18.88], [1.89, 2.43, 19.61], [1.89, 0.25, 20.78], [1.89, 2.1, 21.52], [0.0, 2.42, 21.68], [1.89, 3.94, 22.2], [3.78, 4.29, 22.31], [1.9, 0.98, 23.2], [3.77, 3.77, 24.2], [1.9, 0.54, 25.04], [0.02, 0.72, 25.41], [1.85, 2.38, 26.02], [3.74, 2.68, 25.63], [3.67, 4.35, 26.7], [1.89, 6.07, 6.76], [1.89, 7.68, 7.61], [3.78, 8.18, 7.39], [1.89, 9.64, 8.16], [3.78, 10.01, 8.18], [1.89, 6.75, 9.12], [3.78, 9.62, 10.22], [1.9, 6.26, 11.02], [0.0, 6.66, 11.14], [1.89, 8.14, 11.7], [3.79, 8.51, 11.84], [1.89, 5.23, 12.58], [3.79, 8.17, 13.75], [3.79, 10.02, 14.48], [3.79, 5.26, 14.63], [1.89, 6.74, 15.22], [3.79, 7.11, 15.36], [3.79, 8.95, 16.09], [3.79, 6.77, 17.27], [3.79, 8.62, 18.0], [1.89, 8.99, 18.15], [1.89, 5.34, 18.73], [3.79, 5.71, 18.88], [3.79, 7.55, 19.61], [3.79, 5.38, 20.78], [3.79, 7.22, 21.52], [1.9, 7.54, 21.68], [0.0, 9.06, 22.2], [1.9, 9.42, 22.31], [3.78, 6.1, 23.21], [1.9, 8.89, 24.21], [3.78, 5.69, 25.05], [1.88, 5.82, 25.45], [0.06, 7.51, 26.04], [1.96, 7.79, 25.64], [2.02, 9.5, 26.69], [0.94, 4.38, 39.32], [2.84, 1.82, 39.03], [0.94, 1.83, 36.52], [2.84, 4.4, 36.83], [0.94, 4.39, 33.98], [2.83, 1.83, 33.98], [0.97, 1.81, 31.44], [2.92, 4.37, 30.91], [1.73, 4.33, 27.98], [2.93, 1.81, 29.21], [0.94, 9.5, 39.32], [2.84, 6.94, 39.03], [0.94, 6.96, 36.52], [2.84, 9.52, 36.83], [0.94, 9.51, 33.98], [2.83, 6.95, 33.98], [0.89, 6.92, 31.45], [2.74, 9.49, 30.89], [0.17, 9.43, 27.97], [2.71, 6.96, 29.22]], "relaxed_positions_A": [[3.78, 0.95, 6.76], [3.78, 2.56, 7.61], [1.89, 3.06, 7.39], [3.78, 4.52, 8.16], [1.88, 4.89, 8.18], [3.78, 1.63, 9.12], [1.89, 4.5, 10.22], [0.0, 1.14, 11.02], [1.89, 1.54, 11.14], [3.79, 3.02, 11.7], [1.89, 3.39, 11.84], [3.79, 0.11, 12.58], [1.89, 3.05, 13.75], [1.89, 4.9, 14.48], [1.89, 0.14, 14.63], [3.79, 1.62, 15.22], [1.89, 1.99, 15.36], [1.89, 3.83, 16.09], [1.89, 1.65, 17.27], [1.89, 3.5, 18.0], [3.79, 3.86, 18.15], [3.79, 0.22, 18.73], [1.89, 0.59, 18.88], [1.89, 2.43, 19.61], [1.89, 0.25, 20.78], [1.89, 2.1, 21.52], [0.0, 2.44, 21.68], [1.89, 3.94, 22.22], [3.79, 4.3, 22.33], [1.9, 1.0, 23.2], [3.78, 3.82, 24.23], [1.9, 0.6, 25.04], [0.01, 0.7, 25.47], [1.87, 2.4, 25.97], [3.76, 2.68, 25.65], [3.69, 4.38, 26.69], [1.89, 6.07, 6.76], [1.89, 7.68, 7.61], [3.78, 8.18, 7.39], [1.89, 9.64, 8.16], [3.78, 10.01, 8.18], [1.89, 6.75, 9.12], [3.78, 9.62, 10.22], [1.9, 6.26, 11.02], [0.0, 6.66, 11.14], [1.89, 8.14, 11.7], [3.79, 8.51, 11.84], [1.89, 5.23, 12.58], [3.79, 8.17, 13.75], [3.79, 10.02, 14.48], [3.79, 5.26, 14.63], [1.89, 6.74, 15.22], [3.79, 7.11, 15.36], [3.79, 8.95, 16.09], [3.79, 6.77, 17.27], [3.79, 8.62, 18.0], [1.89, 8.99, 18.15], [1.89, 5.34, 18.73], [3.79, 5.71, 18.88], [3.79, 7.55, 19.61], [3.79, 5.38, 20.78], [3.79, 7.22, 21.52], [1.89, 7.56, 21.68], [0.0, 9.06, 22.22], [1.89, 9.41, 22.32], [3.78, 6.12, 23.2], [1.9, 8.94, 24.23], [3.77, 5.72, 25.04], [1.88, 5.82, 25.48], [0.02, 7.52, 25.97], [1.92, 7.8, 25.64], [1.99, 9.5, 26.69], [0.96, 4.42, 39.14], [2.86, 1.86, 38.85], [0.96, 1.87, 36.34], [2.86, 4.44, 36.65], [0.96, 4.43, 33.8], [2.85, 1.87, 33.8], [0.98, 1.88, 31.2], [2.91, 4.42, 30.86], [1.78, 4.38, 27.91], [2.95, 1.88, 29.05], [0.96, 9.54, 39.14], [2.86, 6.98, 38.85], [0.96, 6.99, 36.34], [2.86, 9.56, 36.65], [0.96, 9.55, 33.8], [2.85, 6.99, 33.8], [0.94, 7.0, 31.2], [2.8, 9.55, 30.87], [0.12, 9.51, 27.91], [2.76, 6.98, 29.05]], "largest_force_eV_per_A": 0.076}, "notes_on_the_results": {"warnings": ["The Fermi level has reached r²SCAN's own conduction band, whose carriers hold it back, so the barriers are less sure. The edges are read just behind the relaxed atoms."]}, "run_times": ["structure search with the learned potential PET-MAD and D3 (92 atoms): 194 s on 16 vCPUs (Intel Xeon).", "r²SCAN+rVV10 potentials and edges of a bulk crystal in our DFT code (6 atoms): 7 s on 16 vCPUs (Intel Xeon).", "HSE06 band edges of a bulk crystal in our DFT code (6 atoms): 8 s on 16 vCPUs (AMD EPYC).", "r²SCAN+rVV10 relaxation of a slab in our DFT code, 3 runs (20 to 92 atoms): 42 to 419 s each on 16 vCPUs (AMD EPYC, Intel Xeon).", "r²SCAN+rVV10 single point of a slab in our DFT code, 3 runs (20 to 92 atoms): 22 to 239 s each on 16 vCPUs (Intel Xeon)."]}